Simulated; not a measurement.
{"capacitor": "A film of polar (Pca2₁) Hf₀.₅Zr₀.₅O₂ (111), 6 cation planes thick, at the polar bulk's lattice, between Ru(0001) electrodes, polarised upwards, with one added H atom just under cation plane 2 (by its place in the cubic fluorite)", "model": "It's a periodic stack at 0 K, which starts as one domain with abrupt, coherent interfaces, though the search may move their outermost anions. One slab of the electrode joins the film's top to the next image's bottom, which shorts the capacitor. The cell's area is 45.3 Å², each plane has 4 of the film's cations, and the electrodes are strained onto it. The alloy is one ordered arrangement, with the same composition in every layer, so its gap can differ from a random alloy's. Unless a change is named, the film starts stoichiometric, with each face ending in a whole plane of O, one for each outermost cation. Its polar axis is at about 55° to its normal. Polarisation is counted from the cubic fluorite's, with every O kept between its two planes of cations.", "method": "Plane-wave PAW DFT in VASP 6.6.1 at 520 eV, with 4 irreducible k-points, Gaussian smearing of 0.15 eV and no spin. For each face the learned potential PET-MAD proposed structures, from a basin-hopping search of the registry and the outermost atoms' places, at one orientation of the electrode. Where it found several low ones, they were ranked by three DFT steps each, in a film of 4 cation planes whose middle was held as in the bulk. The whole stack's atoms and its third cell vector were then relaxed in r²SCAN+rVV10, with PET-MAD proposing the steps. Every other method is a single point on that structure. In that relaxed stack PET-MAD tried 24 places for the atom. After three DFT steps its best starts had 0.00 eV and 0.04 eV over the one that was relaxed in r²SCAN+rVV10, as a neutral cell. The defect repeats every 45 Å² (2.2×10¹⁴ cm⁻²), with its nearest image 7.1 Å away. A defect can trade electrons with the electrodes, and a charged one is then a sheet of charge, which can cost more than a dilute one would. The H comes from H₂ at 0 K, with no zero-point energy or correction of the molecule's binding. Where atoms took each other's sites, the defect is given where it ended. The bands' shifts are those of the electrostatic potential at the cations. A barrier is the distance from the Fermi level to the film's band edge, extrapolated to its outermost cations along the straight line of the electrostatic potential at its middle's atoms, whose slope is the field. In a polar (001) fluorite that line is fitted with a tail from each face, which falls to 31% a plane, so its field is the one that the middle would have without the faces' distortions. r²SCAN+rVV10's edges are those of a crystal that repeats the film's middle, on a Γ-centred mesh and without spin–orbit coupling. A layer's offset is null where it lacks a fifth or more of the bulk's anions.", "known_errors": "These energies have no measured values to be checked against. Faces of nearly the same energy can have very different barriers, and the search can miss a lower one. Between HfO₂, Hf₀.₅Zr₀.₅O₂ and ZrO₂ on one electrode, beyond the usual shift between those films, 30% of the barriers differed by over 0.25 eV (14% of their mean), and the worst by 2.5 eV, which can reverse the change on switching. So such a difference may come from the face that was found, and not from the film or electrode.", "numerical_checks": "The relaxation took 4 DFT points, and left a largest force of 0.023 eV/Å. A single point with spin, repeated with a tighter tolerance as it hadn't settled, ended with no moment over 0.05 µB.", "the_film's_bulk": {"lattice": "stress-free", "atoms_in_its_cell": 12, "that_cell's_r²SCAN+rVV10_edges_A": [5.245, 5.035, 5.057], "angles_deg": [90.0, 90.0, 90.0], "gaps_eV": {"r²SCAN+rVV10": 4.59, "PBEsol": 4.03, "LDA": 3.97, "RPBE": 4.14, "TASK": 5.33, "HSE06": 5.75}, "the_polar_phase's_r²SCAN+rVV10_polarisation_across_the_film_uC_per_cm2": 31.9, "its_PBEsol_optical_permittivity": 5.31}, "the_electrodes": {"crystal": "hcp Ru", "face": "Ru(0001)", "r²SCAN+rVV10_bulk_a_b_c_A": [2.699, 2.699, 4.255], "principal_strains_to_fit_the_film_percent": [2.6, -0.1], "atomic_planes": 6, "atoms_in_its_first_plane": {"Ru": 7}}, "energy_to_make_it_eV": {"r²SCAN+rVV10": 0.54, "PBEsol": 0.35, "LDA": 0.21, "RPBE": 0.67, "the_methods_agree_in_sign": "yes", "PBEsol_on_a_finer_k-mesh": 0.36}, "without_the_defect": {"outcome": "It stays polar, with 109% of the bulk's polarisation across its middle.", "r²SCAN+rVV10_barriers_at_the_bottom_and_top_eV": {"for_electrons": [1.82, 2.02], "for_holes": [2.77, 2.56]}, "r²SCAN+rVV10_upward_field_MV_per_cm": 1.4}, "r²SCAN+rVV10_surroundings": {"the_moved_or_added_atom": {"height_above_the_bottom_cation_plane_A": 1.89, "its_nearest_atoms_A": "O 1.02; O 1.52; Zr 2.29; O 2.32; Hf 2.47; Zr 2.49; O 2.53; Hf 2.70", "Bader_charge_e": 0.61}, "electrons_that_the_electrode's_own_atoms_gain_at_the_bottom_and_top_by_Bader": [0.23, 0.06], "cation_planes_from_the_bottom": {"height_A": [0.0, 3.11, 6.06, 9.01, 11.95, 14.88], "cations'_offset_above_their_layer's_anions_A": [0.05, 0.19, 0.2, 0.2, 0.2, 0.25], "that_offset_in_the_bulk_A": [0.17, 0.17, 0.17, 0.17, 0.17, 0.17], "states_at_the_Fermi_level_per_eV_and_cation": [0.085, 0.004, 0.0002, 0.00037, 0.0068, 0.13], "cations'_mean_Bader_charge_e": [2.53, 2.67, 2.67, 2.67, 2.67, 2.51], "that_offset_without_the_defect_A": [0.16, 0.19, 0.18, 0.18, 0.18, 0.23], "the_defect's_shift_of_the_bands_against_the_Fermi_level_eV": [-0.14, -0.35, -0.24, -0.15, -0.08, -0.01]}}, "r²SCAN+rVV10_structure": {"formula": "O48Hf12Zr12Ru42H1", "cell_A": [[-3.486, 6.227, 0.0], [-7.27, 0.0, 0.0], [1.576, 1.414, 30.902]], "only_these_atoms_are_printed": "those within 4.5 Å of the defect", "atoms_x_y_z_A": "O -7.79 4.41 -0.86; O -5.70 0.95 -0.71; O -1.06 1.62 -0.69; O -3.30 4.16 -0.65; O -5.47 5.34 -0.36; Zr -5.22 3.15 -0.34; Hf -3.56 6.16 0.02; Zr -7.36 6.22 0.03; Hf -8.96 3.23 0.29; O -3.60 2.02 0.64; O -9.05 5.37 1.08; O -6.82 2.93 1.14; O -0.67 0.39 1.89; H -5.61 3.47 1.89; O -4.69 3.77 2.18; O -3.34 0.00 2.23; O -1.89 3.18 2.39; Hf -3.57 2.01 2.90; O -5.50 1.17 2.96; Zr -7.32 2.08 3.06; Zr -8.70 5.28 3.14; Hf -5.22 5.43 3.33; O -6.96 4.12 3.67; O -3.26 5.10 4.03; O -4.12 2.53 4.79; O -6.86 2.12 5.23; O -5.38 5.35 5.42; Hf -7.05 4.14 5.91"}, "run_times": ["r²SCAN+rVV10 relaxation of the film's bulk crystal in VASP (12 atoms): 830 s on 32 vCPUs (AMD EPYC).", "r²SCAN+rVV10, PBEsol, LDA, RPBE, TASK band edges of the film's bulk crystal in VASP (12 atoms): 117 s on 32 vCPUs (AMD EPYC).", "HSE06 band edges of the film's bulk crystal in VASP (12 atoms): 3,415 s on 32 vCPUs (AMD EPYC).", "r²SCAN+rVV10 Berry phases and PBEsol optical permittivity of the film's bulk crystal in VASP (12 atoms): 938 s on 32 vCPUs (AMD EPYC).", "r²SCAN+rVV10 relaxation of an electrode's bulk crystal in VASP (2 atoms): 217 s on 16 vCPUs (AMD EPYC).", "r²SCAN+rVV10 relaxation and single points of a molecule in VASP (2 atoms): 117 s on 16 vCPUs (AMD EPYC).", "search for an interface's structure with the learned potential PET-MAD, 2 runs (78 atoms): 348 to 415 s each on 32 vCPUs (AMD EPYC).", "first relaxation of a capacitor with the learned potential PET-MAD, 5 runs (90 to 114 atoms): 17 to 27 s each on 8 vCPUs (AMD EPYC, Intel Xeon).", "r²SCAN+rVV10 relaxation of a capacitor in VASP, with steps from PET-MAD, 8 runs (90 to 115 atoms): 1,007 to 2,803 s each on 32 vCPUs (AMD EPYC, Intel Xeon).", "search for a defect's site with the learned potential PET-MAD (114 atoms): 85 s on 32 vCPUs (Intel Xeon).", "r²SCAN+rVV10 single point of a capacitor in VASP, with Bader charges by critic2, 2 runs (114 to 115 atoms): 701 to 1,253 s each on 32 vCPUs (AMD EPYC, Intel Xeon).", "PBEsol, LDA, RPBE single points of a capacitor in VASP, 2 runs (114 to 115 atoms): 815 to 1,267 s each on 32 vCPUs (AMD EPYC).", "PBEsol single point of a capacitor in VASP, 2 runs (114 to 115 atoms): 809 to 1,480 s each on 32 vCPUs (AMD EPYC, Intel Xeon).", "r²SCAN+rVV10 single point of a capacitor with spin in VASP, 2 runs (114 to 115 atoms): 1,820 to 2,268 s each on 32 vCPUs (AMD EPYC, Intel Xeon).", "tighter r²SCAN+rVV10 single point of a capacitor with spin in VASP (115 atoms): 4,916 s on 32 vCPUs (AMD EPYC).", "TASK single point of a capacitor in VASP (114 atoms): 727 s on 32 vCPUs (Intel Xeon).", "r²SCAN+rVV10 band edges and Berry phase of a crystal that repeats the film's middle in VASP (12 atoms): 73 s on 32 vCPUs (AMD EPYC)."]}